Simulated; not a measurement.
{"material": "Pnma IrSi(101) on Cmc2₁ Cs₂S₃(110)", "family": "metals on semiconductors and insulators", "design": {"substrate": "Cs2S3", "film": "IrSi", "fit": 1}, "method": "One abrupt interface between two stoichiometric slabs in vacuum, at 0 K, with the film strained to the substrate. Indices are on the axes of each space group's standard setting. Each crystal was relaxed beforehand in r²SCAN+rVV10 in VASP. The learned potential PET-MAD ranked its faces and endings, and with D3 chose the arrangement, and but for magnetic metals and some other magnets set the film's thinning and inner displacements and each slab's far face, which DFT holds as they are. r²SCAN+rVV10 in our DFT code (PAW, 480 eV, dipole correction) relaxed up to 6 Å on each side of the interface, and the same atoms of each slab alone, for up to three pairs of endings. The values are those of the pair with the highest work of separation less the cost of its two cuts, which is the potential's less what the bare slabs gain in DFT. That pair's bare film is then compared, by its shape, with a table, made once beforehand, of the substrates that this library's calculations relaxed for the same cut of its face. Here the most like of them lies clearly above the lowest in a cell that tiles this one, of those with no more paired anions. So the film is also started from that lowest slab, strained to fit, and relaxed and run in the same way as the search's. It ends 0.14 J/m² lower, so the work of separation, the film's bare levels and the dipole are that film's. Band edges are those of the unstrained bulk crystals in HSE06, plus any spin–orbit shift, lined up by the atoms' potentials in each slab's middle, and followed to the interface along any field there. The spin–orbit shifts of Cs₂S₃ are from r²SCAN in VASP.", "check_against_measurements": {"summary": "The barriers were compared with published measurements on 249 pairs, whatever face was measured and with a pair's two barriers related by its measured gap, and were 0.45 eV off for electrons and 0.53 for holes (root mean square), with the largest misses on wide gaps. Their differences between two substrates under one metal beat predicting none, though for electrons only narrowly without the gaps of over 5 eV, but those between two metals on one substrate didn't: they were 0.44 eV off against 0.38, though 70% of those measured at 0.2 eV or more had the right sign. The works were compared with those of 62 pairs, mostly from liquid drops on ceramics or glass and then raised by 28% (the median by which the solid metals' calculated surface energies exceed their liquids' measured surface tensions), and were 0.76 J/m² too high on average, most of all on nitrides, SiC and diamond, and their differences were worse than predicting none (1.04 against 0.54 J/m²). The dipole is unchecked. Where two metals' barriers were calculated to differ by 0.65 eV or more, the measured difference was typically a third of that, so a ranking of metals is the calculation's, and may not hold in real contacts. The 25 electron barriers that were calculated at 0.6 eV or less, with 1.5 eV or more for holes, were 0.5 eV too low on average. About a fifth of the library was added after this comparison: most of its magnets, ordered alloys and semimetals, every crystal of over 24 atoms, and those with Pr, Nd or a noble gas. Eleven electron barriers with those metals, seven of them Cr's, were then 0.77 eV off, or 0.43 without Cr on BN, which was 2.2 eV too low. Three more were stopped unfinished.", "properties": {"electron barrier": {"bar": "missed, with an error in a change of substrate of 0.63 eV, against a bar of 0.40 and 1.31 for predicting no change", "least_change_taken_as_resolved": "0.65 eV"}, "hole barrier": {"bar": "missed, with an error in a change of substrate of 0.80 eV, against a bar of 0.40 and 1.71 for predicting no change", "least_change_taken_as_resolved": "0.8 eV"}}, "failed": {"a barrier's change between two metals on one substrate": "an error of 0.44 eV, against a bar of 0.40 and 0.38 for predicting no change", "work of separation": "an error in a change of 1.04 J/m², against a bar of 0.45 and 0.54 for predicting no change"}}, "known_limit": "Against measurements of liquid metals on crystals with a gap, this method's works of separation did worse than predicting no change. They are those of ideal, clean faces, and can be many times the measured ones, above all on diamond, SiC and nitrides.", "warnings": ["Nothing tests how far the two crystals would react in time, or whether this interface could be grown. Other faces, endings or oxygen contents can give very different values."], "caution": "Some of these results are doubtful; see the notes after them.", "substrate": {"formula": "Cs2S3", "space_group": "Cmc2_1", "lattice_lengths_A": [7.67, 10.953, 7.985], "face": "(110)", "cells_in_the_ending": 1, "outer_planes_before_relaxing": "CsS, S at 1.4 Å, Cs at 2.1 Å, S at 2.4 Å", "on_the_relaxed_bare_face": "each element's outermost atom lies at a depth of 0.0 Å for Cs and 0.0 Å for S", "hse06_gap_eV": 2.42, "r2scan_rvv10_gap_without_spin_orbit_coupling_eV": 1.62, "spin_orbit_coupling_included": true, "bare_ionisation_energy_eV": 3.86, "bare_electron_affinity_eV": 1.44}, "film": {"formula": "IrSi", "space_group": "Pnma", "lattice_lengths_A": [5.529, 3.248, 6.244], "face": "(101)", "cells_in_the_ending": 1, "outer_planes_before_relaxing": "Si, Ir₂Si at 0.7 Å, Ir₂Si at 2.5 Å", "on_the_relaxed_bare_face": "each element's outermost atom lies at a depth of 0.0 Å for Si and 0.4 Å for Ir", "note": "The lattice lengths are the unstrained crystal's, and the bare levels the strained film's.", "bare_work_function_eV": 5.3}, "fit": "2 cells of IrSi(101) on 1 of Cs₂S₃(110), with [010] along [1-10], in 53.4 Å² and 78 atoms; the film is strained by +2.9% and −4.2% in the plane and +0.8% along its normal", "values": {"electron_barrier_eV": 1.62, "hole_barrier_eV": 0.79, "work_of_separation_J_per_m2": 0.91, "shortest_distance_across_A": 2.11, "interface_dipole_eV": 2.24}, "standard_errors": {}, "definitions": {"electron_barrier_eV": "The substrate's conduction edge less the Fermi level.", "hole_barrier_eV": "The Fermi level less the substrate's valence edge.", "work_of_separation_J_per_m2": "The energy to part the interface into two relaxed slabs, with the film still strained.", "shortest_distance_across_A": "The shortest distance between an atom of the substrate and one of the film.", "interface_dipole_eV": "How far joining raises the film's levels against the substrate's, from where a common vacuum level puts them."}, "search": ["the learned potential PET-MAD, with D3's dispersion, relaxed 32 placings, and has a work of separation of 1.03 J/m² for this one, against its own bare slabs", "Cs₂S₃ ends, before relaxing and in one cell of its face, in CsS, S at 1.4 Å, Cs at 2.1 Å, S at 2.4 Å", "IrSi ends, before relaxing and in one cell of its face, in Si, Ir₂Si at 0.7 Å, Ir₂Si at 2.5 Å"], "other_endings": [], "bonding": "shortest distance across 2.11 Å (Si–S, the film's atom first); contacts within 1.17 times their covalent radii and 0.7 Å of both atoms' shortest: Si–S 3.7 per nm² at 2.11–2.26 Å, Ir–S 1.9 per nm² at 2.35 Å, Si–Cs 5.6 per nm² at 3.47–4.07 Å, Ir–Cs 3.7 per nm² at 3.54–4.06 Å", "structure": {"cell_A": [[6.686, 0.0, 0.0], [0.0, 7.985, 0.0], [0.0, 0.0, 44.8]], "symbols": "Cs S S Cs S S Cs S S Cs Cs S S Cs S S Cs S S Cs Cs S S Cs S S Cs S S Cs Si Si Ir Ir Ir Ir Si Si Si Si Ir Ir Ir Ir Si Si Si Si Ir Ir Ir Ir Si Si Si Si Ir Ir Ir Ir Si Si Si Si Ir Ir Ir Ir Si Si Si Si Ir Ir Ir Ir Si Si", "substrate_atoms": 30, "positions_from_the_learned_potential_A": [[0.33, 7.78, 6.99], [3.65, 6.79, 7.03], [2.5, 5.6, 8.27], [3.46, 1.89, 8.84], [0.12, 2.61, 9.23], [1.97, 6.73, 9.95], [5.32, 5.74, 10.11], [6.19, 1.47, 10.87], [4.85, 2.65, 11.96], [1.51, 3.95, 12.26], [2.72, 7.94, 13.11], [6.06, 6.64, 13.41], [4.73, 5.49, 14.52], [5.69, 1.72, 15.19], [2.37, 2.65, 15.5], [4.14, 6.64, 16.15], [0.82, 5.72, 16.46], [1.78, 1.49, 17.13], [0.45, 2.65, 18.25], [3.79, 3.95, 18.54], [5.01, 7.94, 19.39], [1.79, 6.66, 19.7], [0.4, 5.41, 20.61], [0.93, 1.72, 21.67], [4.15, 1.71, 22.55], [6.22, 6.57, 22.1], [2.76, 6.42, 23.33], [5.15, 0.74, 24.11], [1.76, 2.3, 25.24], [5.89, 4.05, 24.14], [3.02, 0.25, 37.81], [3.02, 3.69, 37.34], [4.69, 1.94, 37.17], [3.02, 6.01, 37.01], [4.69, 4.18, 35.49], [3.02, 0.3, 35.42], [4.69, 6.57, 35.34], [4.69, 1.95, 34.69], [3.02, 3.85, 33.8], [3.02, 7.21, 33.23], [4.69, 5.56, 33.04], [3.02, 1.6, 32.99], [4.72, 7.71, 31.36], [3.0, 3.73, 31.31], [4.71, 2.11, 31.09], [4.7, 5.45, 30.57], [3.04, 7.36, 29.69], [2.99, 2.71, 29.03], [4.7, 1.05, 28.92], [3.02, 5.11, 28.91], [4.6, 3.23, 27.33], [3.23, 7.33, 27.22], [4.66, 5.5, 27.03], [4.64, 1.07, 26.28], [6.36, 0.25, 37.81], [6.36, 3.69, 37.34], [1.35, 1.94, 37.17], [6.36, 6.01, 37.01], [1.35, 4.18, 35.49], [6.36, 0.3, 35.42], [1.35, 6.57, 35.34], [1.35, 1.95, 34.69], [6.37, 3.85, 33.8], [6.37, 7.21, 33.23], [1.35, 5.56, 33.04], [6.36, 1.6, 32.99], [1.33, 7.71, 31.34], [6.38, 3.74, 31.3], [1.34, 2.08, 31.07], [1.33, 5.45, 30.56], [6.36, 7.36, 29.64], [6.4, 2.73, 28.9], [1.35, 1.0, 28.82], [6.36, 5.1, 28.85], [1.45, 3.43, 27.26], [6.16, 7.34, 27.16], [1.37, 5.78, 27.14], [1.38, 0.6, 26.46]], "relaxed_positions_A": [[0.33, 7.78, 6.99], [3.65, 6.79, 7.03], [2.5, 5.6, 8.27], [3.46, 1.89, 8.84], [0.12, 2.61, 9.23], [1.97, 6.73, 9.95], [5.32, 5.74, 10.11], [6.19, 1.47, 10.87], [4.85, 2.65, 11.96], [1.51, 3.95, 12.26], [2.72, 7.94, 13.11], [6.06, 6.64, 13.41], [4.73, 5.49, 14.52], [5.69, 1.72, 15.19], [2.37, 2.65, 15.5], [4.14, 6.64, 16.15], [0.82, 5.72, 16.46], [1.78, 1.49, 17.13], [0.45, 2.65, 18.25], [3.79, 3.95, 18.54], [5.01, 7.94, 19.39], [1.83, 6.66, 19.73], [0.38, 5.44, 20.62], [0.91, 1.8, 21.63], [4.14, 1.8, 22.58], [6.21, 6.62, 22.1], [2.78, 6.51, 23.26], [5.15, 0.86, 24.15], [1.75, 2.29, 25.09], [5.83, 4.18, 24.23], [3.03, 0.16, 37.83], [3.03, 3.59, 37.36], [4.7, 1.84, 37.18], [3.03, 5.91, 37.03], [4.7, 4.08, 35.51], [3.03, 0.2, 35.44], [4.7, 6.47, 35.36], [4.7, 1.85, 34.7], [3.03, 3.76, 33.82], [3.03, 7.11, 33.25], [4.7, 5.46, 33.06], [3.03, 1.5, 33.01], [4.77, 7.61, 31.35], [3.01, 3.66, 31.32], [4.72, 2.03, 31.11], [4.71, 5.36, 30.5], [3.05, 7.31, 29.69], [2.98, 2.69, 29.05], [4.71, 1.0, 28.95], [2.9, 5.07, 28.88], [4.65, 3.22, 27.43], [3.21, 7.33, 27.2], [4.69, 5.53, 27.22], [4.68, 1.06, 26.35], [6.37, 0.16, 37.83], [6.37, 3.59, 37.36], [1.36, 1.84, 37.18], [6.37, 5.91, 37.03], [1.36, 4.08, 35.51], [6.37, 0.2, 35.44], [1.36, 6.47, 35.36], [1.36, 1.85, 34.7], [6.38, 3.76, 33.82], [6.38, 7.11, 33.25], [1.36, 5.46, 33.06], [6.37, 1.5, 33.01], [1.31, 7.65, 31.35], [6.39, 3.69, 31.29], [1.35, 2.01, 31.1], [1.35, 5.4, 30.65], [6.37, 7.3, 29.59], [6.45, 2.69, 28.96], [1.38, 0.94, 28.82], [6.52, 5.05, 28.79], [1.46, 3.31, 27.19], [6.24, 7.33, 27.13], [1.41, 5.68, 26.99], [1.39, 0.72, 26.44]], "largest_force_eV_per_A": 0.034}, "notes_on_the_results": {"warnings": ["The joined cell has rearranged, moving an atom of S in Cs₂S₃ by 1.5 Å, and another search could end elsewhere.", "The crystals have begun to react or mix, and the values include that. These atoms have lost at least half of their shortest bonds to their own crystal, and are bonded to the other: 2 S of Cs₂S₃ (from S to Si).", "Alone, the slab of IrSi has rearranged, moving an atom of Si by 1.9 Å. Its bare levels are that slab's, and the work is measured against it.", "The joined cell is the search's own, and wasn't started again from the lower bare film, so it may not be the lowest. A lower one would have a higher work, and could have another line-up and dipole.", "The comparison with measurements had each search's own bare slabs and joined cell, so it doesn't test a work that is found this way."]}, "run_times": ["structure search with the learned potential PET-MAD and D3 (78 atoms): 163 s on 16 vCPUs (Intel Xeon).", "r²SCAN+rVV10 potentials and edges of a bulk crystal in our DFT code (10 atoms): 7 s on 16 vCPUs (AMD EPYC).", "HSE06 band edges of a bulk crystal in our DFT code (10 atoms): 14 s on 16 vCPUs (AMD EPYC).", "r²SCAN+rVV10 relaxation of a slab in our DFT code, 3 runs (30 to 78 atoms): 28 to 481 s each on 16 vCPUs (AMD EPYC, Intel Xeon).", "r²SCAN+rVV10 single point of a slab in our DFT code, 3 runs (30 to 78 atoms): 42 to 141 s each on 16 vCPUs (AMD EPYC, Intel Xeon).", "r²SCAN+rVV10 relaxation of the film that starts from the table's slab in our DFT code (48 atoms): 109 s on 16 vCPUs (Intel Xeon).", "r²SCAN+rVV10 single point of the film that starts from the table's slab in our DFT code (48 atoms): 109 s on 16 vCPUs (Intel Xeon).", "HSE06 band edges of Cs₂S₃, at listed points and over the zone, in our DFT code (10 atoms): 14 s on 16 vCPUs (AMD EPYC)."]}